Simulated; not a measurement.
{"series": "Pairs of Au on a site of Si with a defect on a site of Si in silicon, at the charge +1", "what_changes": "the partner", "about": "These values are gathered from the members' own records, and the series may have further members that aren't given here. A pair of members is compared in the methods that have both. The methods disagree on it if two put it in opposite orders, each by more than any stated margin, and it's otherwise too close to tell if one is within that margin. Signs are counted likewise. A percentage is null where the mean size is within the margin. Agreement between methods doesn't show that they're right.", "quantities": [{"quantity": "the relaxation volume with the Fermi level tied to the conduction band's edge, in Å³", "methods_and_checks": ["Plane-wave PAW DFT, from supercells' stresses, with each method on its own lattice. Against measurements, and as a share of their mean size, HSE06 missed the volumes of 12 dopants in Si, Ge, GaAs and diamond by 20% on average, the pressure shifts of 16 levels in Si, Ge, GaAs and InP by 19%, and the traceless dipoles of 6 defects in Si and diamond by 26%, with every clear sign right. Most of those levels' shifts are largely the band's own. No other host was checked, and so no oxide or nitride."], "members": [{"member": "Al on a site of Si", "HSE06": 5.0, "DD-r²SCAN": 4.8, "r²SCAN": 4.6}, {"member": "B on a site of Si", "HSE06": -17.4, "DD-r²SCAN": -17.3, "r²SCAN": -17.5}, {"member": "Bi on a site of Si", "HSE06": 15.7, "DD-r²SCAN": 16.1, "r²SCAN": 16.3}, {"member": "C on a site of Si", "HSE06": -24.8, "DD-r²SCAN": -24.5, "r²SCAN": -24.5}, {"member": "Ga on a site of Si", "HSE06": 4.3, "DD-r²SCAN": 3.5, "r²SCAN": 3.3}, {"member": "In on a site of Si", "HSE06": 11.5, "DD-r²SCAN": 11.2, "r²SCAN": 11.2}, {"member": "N on a site of Si", "HSE06": -21.3, "DD-r²SCAN": -20.9, "r²SCAN": -20.8}, {"member": "S on a site of Si", "HSE06": 0.4, "DD-r²SCAN": 0.5, "r²SCAN": 0.5}, {"member": "Sb on a site of Si", "HSE06": 12.0, "DD-r²SCAN": 12.1, "r²SCAN": 12.3}, {"member": "Se on a site of Si", "HSE06": 6.2, "DD-r²SCAN": 6.2, "r²SCAN": 6.3}, {"member": "Sn on a site of Si", "HSE06": 10.8, "DD-r²SCAN": 10.8, "r²SCAN": 11.0}, {"member": "Te on a site of Si", "HSE06": 13.0, "DD-r²SCAN": 13.3, "r²SCAN": 13.5}], "agreement": {"margin": 0.7, "all methods": {"on_each_member's_sign": {"agree": 11, "disagree": 0, "too_close_to_tell": 1}, "on_each_pair's_order": {"agree": 63, "disagree": 0, "too_close_to_tell": 3}}, "DD-r²SCAN against HSE06": {"on_each_member's_sign": {"agree": 11, "disagree": 0, "too_close_to_tell": 1}, "on_each_pair's_order": {"agree": 63, "disagree": 0, "too_close_to_tell": 3}, "mean_difference": 0.0333, "mean_absolute_difference_as_percent_of_the_mean_size": 2.1, "mean_absolute_difference_in_changes_between_members_as_percent_of_their_mean_size": 2.4}, "r²SCAN against HSE06": {"on_each_member's_sign": {"agree": 11, "disagree": 0, "too_close_to_tell": 1}, "on_each_pair's_order": {"agree": 63, "disagree": 0, "too_close_to_tell": 3}, "mean_difference": 0.0667, "mean_absolute_difference_as_percent_of_the_mean_size": 3.1, "mean_absolute_difference_in_changes_between_members_as_percent_of_their_mean_size": 3.3}}}]}